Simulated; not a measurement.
{"formula": "BiMgO3", "space_group": "R-3", "property": "band gap", "method": {"name": "HSE06, without phonons or spin–orbit coupling, but for the values that name the coupling", "program": "dft", "known_error": "In our tests on 150 semiconductors to which it gave 1 to 4 eV, HSE06 missed the measured gap by 0.3 eV on average, and was up to about 1 eV too narrow in ionic ones."}, "notes": ["HSE06's band edges were sought on its k-mesh, at points where the ground state's bands lie at or near their edges, and where its own levels pointed to a narrower gap. So a place that symmetry doesn't fix is usually taken from those bands, and is only rough.", "The change that spin–orbit coupling makes to the gap is from HSE06 made self-consistent with it.", "In our tests on 16 gaps under 4 eV, HSE06 with the coupling was 0.2 eV narrower than measured on average, and it can be 1 eV narrower in an ionic crystal.", "Coordinates of k are in the reciprocal axes of the conventional cell."], "caution": "The crystal's structure or ground state is in some doubt; see the notes after the results.", "structure": {"cell": {"a": 5.568, "c": 15.047}, "sites": [["Bi", "3a", 0, 0, 0], ["Bi", "3b", 0, 0, 0.5], ["Mg", "6c", 0, 0, 0.1986], ["O", "18f", 0.0157, 0.2981, 0.9088]], "relaxed_in": "r²SCAN", "starting_structure": "a guess, made by putting other elements into another crystal's structure, and relaxing or resizing it with learned potentials"}, "values": {"band_gap_eV": 1.79, "gap_type": "indirect", "valence_top_at": "near k = (0.35, −0.32, 1.35)", "conduction_bottom_at": "zone-boundary point k = (0.5, 0, 0.5)", "least_direct_gap_eV": 2.15, "least_direct_gap_at": "zone-boundary point k = (0.5, 0, 0.5)", "band_gap_with_spin_orbit_eV": 1.73, "least_direct_gap_with_spin_orbit_eV": 2.09}, "ground_state": {"method": "r²SCAN", "program": "dft", "energy_above_hull_meV_per_atom": 99, "band_gap_eV": 1.19, "band_gap_with_spin_orbit_eV": 1.14, "magnetic_order": "none"}, "notes_on_the_results": {"notes": ["The remaining notes are on the crystal's structure and ground state.", "Learned potentials relaxed some other structures of this formula and put them higher, and DFT didn't calculate them, so one may still be lower."]}, "run_times": {"this_property": ["HSE06 single point with band energies, 2 runs (10 atoms): 10 s (3×3×3 k-mesh, bands at 2 k-points) and 20 s (5×5×5 k-mesh, bands at 4 k-points) on 16 vCPUs (AMD EPYC).", "HSE06+SOC single point with band energies (10 atoms, 3×3×3 k-mesh, bands at 2 k-points): 40 s on 16 vCPUs (AMD EPYC).", "Together these used 19 vCPU-minutes."]}}